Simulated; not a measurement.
{"material": "amorphous As₄₅Ge₁₄S₂₃.₄Te₁₇.₆", "family": "chalcogenide glasses", "design": {"Ge": 14, "As": 45, "Sb": 0, "Si": 0, "Ga": 0, "chalcogens": {"S": 57, "Te": 43}}, "nominal_atomic_percent": {"As": 45, "Ge": 14, "S": 23.37, "Te": 17.63}, "method": "One small cell of this glass, which a learned potential quenched from the melt. r²SCAN-D3 in the DFT code relaxed the atoms without spin, in a cell whose volume the potential had set, and HSE06 was run on the result. A gap lies between a cell's highest filled and lowest empty levels at Γ. The gap without tail states leaves about four orbitals per hundred atoms out of each band. The formation energy is from the elements' crystals, with no correction. The quench is many orders of magnitude faster than any real melt's, and the glass has no hydrogen or pores, so a deposited film may be denser or lighter. This composition may crystallise or unmix when it is really melted. In tests r²SCAN-D3 lowered the potential's resting cells by 20 to 75 meV/atom, so the potential's structures are approximate.", "check_against_measurements": "None of these values has been checked against measurements.", "atoms_in_the_cell": {"As": 36, "Ge": 12, "S": 19, "Te": 14}, "shows_crystalline_order": false, "formation_energy_ev_per_atom": -0.02, "r2scan_gap_ev": 0.794, "r2scan_gap_without_tail_states_ev": 1.598, "hse06_gap_ev": 1.155, "hse06_gap_without_tail_states_ev": 2.026, "relaxation": {"converged": true, "steps": 9, "energy_change_ev": -1.29, "largest_force_left_ev_per_angstrom": 0.045}, "structure_from_the_learned_potential": {"cubic_cell_side_angstrom": 13.281, "positions_angstrom": {"As": [[3.384, 0.439, 5.737], [2.034, 5.602, 2.34], [9.181, 2.66, 9.27], [10.438, 3.376, 7.217], [10.179, 6.215, 4.069], [3.634, 5.793, 0.492], [3.992, 11.169, 12.197], [8.02, 0.469, 4.439], [5.035, 4.045, 1.532], [1.671, 13.153, 7.505], [5.104, 3.962, 6.864], [11.459, 6.77, 1.957], [0.001, 4.888, 9.445], [13.221, 1.989, 1.414], [5.742, 10.794, 6.523], [3.587, 1.575, 12.093], [12.964, 3.633, 12.856], [3.773, 11.357, 5.051], [12.04, 9.144, 4.533], [7.849, 6.386, 3.161], [6.379, 7.211, 9.49], [8.349, 10.198, 1.668], [11.482, 5.592, 7.884], [4.5, 8.91, 9.391], [11.423, 2.322, 10.208], [4.694, 7.989, 1.156], [10.077, 6.952, 13.211], [8.147, 4.108, 2.151], [5.205, 11.718, 3.027], [1.447, 0.842, 4.235], [2.92, 9.049, 12.958], [3.502, 12.242, 8.92], [12.507, 9.031, 2.104], [12.267, 1.831, 7.925], [3.185, 7.577, 10.999], [11.107, 12.988, 7.363]], "Ge": [[8.886, 0.529, 8.052], [7.241, 7.347, 7.194], [0.631, 7.601, 4.843], [7.121, 11.439, 4.591], [1.882, 5.479, 6.385], [10.49, 8.312, 9.445], [9.422, 11.482, 10.569], [8.158, 7.796, 1.167], [0.094, 5.702, 0.796], [11.402, 0.243, 11.512], [13.157, 11.31, 4.891], [0.706, 7.156, 10.384]], "S": [[6.416, 7.535, 13.043], [3.806, 4.982, 5.31], [0.961, 11.105, 6.873], [5.549, 10.359, 10.782], [1.28, 12.047, 3.285], [7.35, 1.092, 6.499], [7.885, 12.083, 9.064], [2.074, 7.775, 3.095], [0.113, 5.379, 4.974], [1.744, 7.663, 6.822], [12.695, 8.807, 9.489], [8.653, 9.956, 3.898], [1.636, 4.05, 8.075], [0.026, 7.358, 12.562], [10.258, 6.08, 9.737], [11.597, 11.776, 10.099], [9.155, 9.298, 11.0], [2.272, 11.623, 10.725], [9.327, 13.002, 12.242]], "Te": [[10.844, 10.657, 0.906], [2.067, 3.769, 11.759], [0.19, 13.253, 13.071], [9.442, 8.766, 7.067], [4.697, 5.242, 9.181], [4.369, 1.348, 9.555], [7.513, 4.913, 6.269], [10.391, 3.671, 3.479], [9.158, 4.524, 13.027], [5.442, 8.366, 5.616], [2.522, 2.149, 2.155], [5.81, 2.877, 12.661], [11.245, 13.16, 4.775], [5.663, 1.035, 3.205]]}}, "structure_relaxed_by_dft": {"cubic_cell_side_angstrom": 13.281, "positions_angstrom": {"As": [[3.568, 0.284, 5.605], [2.189, 5.78, 2.345], [8.913, 2.634, 9.271], [10.486, 3.254, 7.373], [10.134, 6.141, 3.913], [3.901, 6.047, 0.565], [3.96, 11.197, 12.074], [7.932, 0.45, 4.44], [5.265, 4.132, 1.466], [1.845, 13.169, 7.404], [5.174, 3.969, 7.012], [11.436, 6.827, 1.819], [0.047, 4.916, 9.451], [13.037, 2.022, 1.534], [5.807, 10.74, 6.466], [3.632, 1.552, 12.035], [12.947, 3.592, 12.919], [3.818, 11.205, 4.99], [12.066, 9.125, 4.549], [7.744, 6.301, 3.073], [6.411, 7.199, 9.608], [8.395, 10.11, 1.697], [11.449, 5.546, 7.918], [4.555, 8.866, 9.367], [11.087, 2.391, 10.35], [4.807, 8.284, 1.135], [9.995, 6.815, 13.093], [7.769, 4.081, 2.055], [5.179, 11.522, 2.884], [1.522, 0.727, 4.234], [2.919, 9.144, 12.964], [3.644, 12.212, 8.846], [12.507, 9.072, 2.083], [12.248, 1.712, 8.277], [3.147, 7.588, 11.048], [11.057, 12.971, 7.418]], "Ge": [[8.801, 0.531, 7.986], [7.229, 7.353, 7.279], [0.785, 7.738, 4.877], [7.095, 11.371, 4.459], [2.008, 5.551, 6.392], [10.5, 8.266, 9.438], [9.376, 11.459, 10.571], [8.15, 7.72, 1.118], [0.201, 5.734, 0.743], [11.168, 0.306, 11.65], [13.082, 11.357, 4.897], [0.715, 7.224, 10.324]], "S": [[6.474, 7.879, 12.919], [3.857, 4.864, 5.332], [0.809, 11.163, 6.897], [5.545, 10.381, 10.737], [1.23, 11.959, 3.264], [7.102, 0.911, 6.528], [7.887, 12.032, 9.04], [2.186, 7.926, 3.092], [0.266, 5.533, 4.97], [1.917, 7.747, 6.833], [12.679, 8.845, 9.38], [8.692, 9.866, 3.915], [1.639, 4.129, 8.054], [13.159, 7.341, 12.441], [10.278, 6.064, 9.812], [11.53, 11.91, 10.19], [9.175, 9.264, 11.002], [2.293, 11.573, 10.537], [9.122, 12.822, 12.342]], "Te": [[10.84, 10.761, 1.055], [2.173, 3.781, 12.071], [0.026, 0.026, 13.088], [9.472, 8.712, 7.067], [4.566, 5.408, 9.153], [4.427, 1.407, 9.524], [7.547, 4.874, 6.473], [10.508, 3.639, 3.746], [9.262, 4.316, 13.146], [5.538, 8.299, 5.577], [2.339, 2.083, 2.128], [5.81, 3.033, 12.447], [11.276, 13.264, 4.816], [5.793, 0.799, 2.922]]}}, "run_times": ["a learned potential's quench at 0.5 K/ps in LAMMPS, 4 melts to a run, 4 runs (399 to 401 atoms): 7,708 to 8,083 s each on 4 vCPUs (AMD EPYC).", "a learned potential's quench of 6 small cells in LAMMPS (80 atoms): 286 s on 4 vCPUs (AMD EPYC).", "r²SCAN-D3 relaxation, 6 runs (79 to 81 atoms): 65 to 257 s each on 16 vCPUs (AMD EPYC, Intel Xeon).", "r²SCAN-D3 single point, 6 runs (79 to 81 atoms): 8 to 16 s each on 16 vCPUs (AMD EPYC, Intel Xeon).", "HSE06 single point, 6 runs (79 to 81 atoms): 23 to 39 s each on 16 vCPUs (AMD EPYC)."]}